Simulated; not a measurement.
{"series": "Core-level shifts of Mo in bixbyite In₂O₃", "what_changes": "its site, its partner and the charge", "about": "These values are gathered from the members' own records, and the series may have further members that aren't given here. A pair of members is compared in the methods that have both. The methods disagree on it if two put it in opposite orders, each by more than any stated margin, and it's otherwise too close to tell if one is within that margin. Signs are counted likewise. A percentage is null where the mean size is within the margin. Agreement between methods doesn't show that they're right.", "quantities": [{"quantity": "its Mo 3d shift, against the line of Mo_In(+3) in the same crystal, in eV", "methods_and_checks": ["Each is a ΔSCF shift in VASP, with a whole core hole, on r²SCAN's structure in a cell of 160 sites, and is positive for a higher binding energy. A small v is a vacancy. This method missed its lab check: r²SCAN's shifts of hosts' atoms were a mean 56% off those measured for the same bonds at surfaces, at interfaces and in films, mostly too large at charged defects and too small at neutral ones, and its shifts of guests were 89% off. That of Si–H in silicon had the wrong sign, and no metal's line was checked. In our test on one pair of gas molecules, the frozen core of this PAW file for Mo made the Mo 3d shift 7% larger than all-electron ΔSCF's in PySCF."], "members": [{"member": "Al_In–Mo_In(+3)", "note": "The Mo has 6 O at 1.82 to 2.18 Å. The site of In that holds Al is of kind 1 of 2, which has 6 O at 2.18 Å in the perfect crystal. The site of In that holds Mo is of kind 2 of 2, which has 6 O at 2.13 to 2.23 Å in the perfect crystal. With the hole the far atoms feel only part of the charge that they do of a hole in the perfect crystal (73% in PBEsol). So some charge may have fallen towards that hole, or another final state may lie close by, and this shift is less sure. With the hole in the reference the lowest empty level lies only 0.15 eV in r²SCAN and 0.17 eV in PBEsol above the highest filled one, at this k-point, and the far atoms feel only part of the charge that they do of a hole in the perfect crystal (71% in r²SCAN and 72% in PBEsol). So some charge may have fallen towards that hole, or another final state may lie close by, and this shift is less sure.", "r²SCAN": -0.08, "HSE06": -0.1, "PBEsol": -0.08}, {"member": "C_O–Mo_In(+1)", "note": "The Mo has 1 C at 1.78 Å and 5 O at 1.95 to 2.43 Å. The site of In that holds Mo is of kind 2 of 2, which has 6 O at 2.13 to 2.23 Å in the perfect crystal. With the hole in the reference the lowest empty level lies only 0.15 eV in r²SCAN and 0.17 eV in PBEsol above the highest filled one, at this k-point, and the far atoms feel only part of the charge that they do of a hole in the perfect crystal (71% in r²SCAN and 72% in PBEsol). So some charge may have fallen towards that hole, or another final state may lie close by, and this shift is less sure.", "r²SCAN": -2.76, "HSE06": -3.18, "PBEsol": -2.51}, {"member": "C_O–Mo_In(+3)", "note": "The Mo has 1 C at 1.82 Å and 5 O at 2.02 to 2.13 Å. The site of In that holds Mo is of kind 1 of 2, which has 6 O at 2.18 Å in the perfect crystal. With the hole in the reference the lowest empty level lies only 0.15 eV in r²SCAN and 0.17 eV in PBEsol above the highest filled one, at this k-point, and the far atoms feel only part of the charge that they do of a hole in the perfect crystal (71% in r²SCAN and 72% in PBEsol). So some charge may have fallen towards that hole, or another final state may lie close by, and this shift is less sure.", "r²SCAN": -2.31, "HSE06": -2.73, "PBEsol": -2.07}, {"member": "Ga_In–Mo_In(+3)", "note": "The Mo has 6 O at 1.81 to 2.17 Å. The site of In that holds Ga is of kind 2 of 2, which has 6 O at 2.13 to 2.23 Å in the perfect crystal. The site of In that holds Mo is of kind 2 of 2, which has 6 O at 2.13 to 2.23 Å in the perfect crystal. With the hole the lowest empty level lies only 0.20 eV in r²SCAN above the highest filled one, at this k-point. So some charge may have fallen towards that hole, or another final state may lie close by, and this shift is less sure. With the hole in the reference the lowest empty level lies only 0.15 eV in r²SCAN and 0.17 eV in PBEsol above the highest filled one, at this k-point, and the far atoms feel only part of the charge that they do of a hole in the perfect crystal (71% in r²SCAN and 73% in PBEsol). So some charge may have fallen towards that hole, or another final state may lie close by, and this shift is less sure.", "r²SCAN": -0.09, "HSE06": -0.11, "PBEsol": -0.08}, {"member": "Mg_In–Mo_In(+2)", "note": "The Mo has 6 O at 1.82 to 2.16 Å. The site of In that holds Mg is of kind 1 of 2, which has 6 O at 2.18 Å in the perfect crystal. The site of In that holds Mo is of kind 2 of 2, which has 6 O at 2.13 to 2.23 Å in the perfect crystal. With the hole in the reference the lowest empty level lies only 0.15 eV in r²SCAN and 0.17 eV in PBEsol above the highest filled one, at this k-point, and the far atoms feel only part of the charge that they do of a hole in the perfect crystal (71% in r²SCAN and 72% in PBEsol). So some charge may have fallen towards that hole, or another final state may lie close by, and this shift is less sure.", "r²SCAN": -0.37, "HSE06": -0.39, "PBEsol": -0.35}, {"member": "Mo_In–N_O(+2)", "note": "The Mo has 1 N at 1.75 Å and 5 O at 1.90 to 2.35 Å. The site of In that holds Mo is of kind 2 of 2, which has 6 O at 2.13 to 2.23 Å in the perfect crystal. With the hole in the reference the lowest empty level lies only 0.15 eV in r²SCAN and 0.17 eV in PBEsol above the highest filled one, at this k-point, and the far atoms feel only part of the charge that they do of a hole in the perfect crystal (71% in r²SCAN and 72% in PBEsol). So some charge may have fallen towards that hole, or another final state may lie close by, and this shift is less sure.", "r²SCAN": -1.22, "HSE06": -1.45, "PBEsol": -1.12}, {"member": "Mo_In–O_i(+1)", "note": "The Mo has 7 O at 1.80 to 2.41 Å. The site of In that holds Mo is of kind 2 of 2, which has 6 O at 2.13 to 2.23 Å in the perfect crystal. With the hole in the reference the lowest empty level lies only 0.15 eV in r²SCAN and 0.17 eV in PBEsol above the highest filled one, at this k-point, and the far atoms feel only part of the charge that they do of a hole in the perfect crystal (71% in r²SCAN and 72% in PBEsol). So some charge may have fallen towards that hole, or another final state may lie close by, and this shift is less sure.", "r²SCAN": -0.82, "HSE06": -0.89, "PBEsol": -0.76}, {"member": "Mo_In–O_i(+3)", "note": "The Mo has 7 O at 1.84 to 2.10 Å. The site of In that holds Mo is of kind 2 of 2, which has 6 O at 2.13 to 2.23 Å in the perfect crystal. With the hole the lowest empty level lies only 0.16 eV in r²SCAN and 0.17 eV in PBEsol above the highest filled one, at this k-point, and the far atoms feel only part of the charge that they do of a hole in the perfect crystal (74% in PBEsol). So some charge may have fallen towards that hole, or another final state may lie close by, and this shift is less sure. With the hole in the reference the lowest empty level lies only 0.15 eV in r²SCAN and 0.17 eV in PBEsol above the highest filled one, at this k-point, and the far atoms feel only part of the charge that they do of a hole in the perfect crystal (71% in r²SCAN and 72% in PBEsol). So some charge may have fallen towards that hole, or another final state may lie close by, and this shift is less sure.", "r²SCAN": 0.04, "HSE06": 0.0, "PBEsol": 0.06}, {"member": "Mo_In–Zn_In(+2)", "note": "The Mo has 6 O at 1.81 to 2.18 Å. The site of In that holds Zn is of kind 2 of 2, which has 6 O at 2.13 to 2.23 Å in the perfect crystal. The site of In that holds Mo is of kind 2 of 2, which has 6 O at 2.13 to 2.23 Å in the perfect crystal. With the hole in the reference the lowest empty level lies only 0.15 eV in r²SCAN and 0.17 eV in PBEsol above the highest filled one, at this k-point, and the far atoms feel only part of the charge that they do of a hole in the perfect crystal (71% in r²SCAN and 73% in PBEsol). So some charge may have fallen towards that hole, or another final state may lie close by, and this shift is less sure.", "r²SCAN": -0.48, "HSE06": -0.51, "PBEsol": -0.46}], "agreement": {"margin": 0.1, "all methods": {"on_each_member's_sign": {"agree": 6, "disagree": 0, "too_close_to_tell": 3}, "on_each_pair's_order": {"agree": 34, "disagree": 0, "too_close_to_tell": 2}}, "HSE06 against r²SCAN": {"on_each_member's_sign": {"agree": 6, "disagree": 0, "too_close_to_tell": 3}, "on_each_pair's_order": {"agree": 34, "disagree": 0, "too_close_to_tell": 2}, "mean_difference": -0.141, "mean_absolute_difference_as_percent_of_the_mean_size": 15.5, "mean_absolute_difference_in_changes_between_members_as_percent_of_their_mean_size": 15.8}, "PBEsol against r²SCAN": {"on_each_member's_sign": {"agree": 6, "disagree": 0, "too_close_to_tell": 3}, "on_each_pair's_order": {"agree": 35, "disagree": 0, "too_close_to_tell": 1}, "mean_difference": 0.08, "mean_absolute_difference_as_percent_of_the_mean_size": 8.8, "mean_absolute_difference_in_changes_between_members_as_percent_of_their_mean_size": 9.2}}}]}